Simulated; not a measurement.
{"what": "One Xe atom of 25 eV hits a monolayer of MoS₂, along the normal, as an ion from a plasma would", "aimed_at": "point 1 of an evenly scattered sequence", "series": "Other records change one of the energy, the projectile, the angle, the aim and the surface.", "method": "Born–Oppenheimer dynamics on r²SCAN forces from plane-wave PAW DFT in VASP, at a cutoff of 400 eV, with the PAW files S_GW, Mo_sv_GW and Xe_GW, the Γ point, Gaussian smearing of 0.08 eV and no dipole correction. Our script moved the atoms by velocity Verlet, with a varying time step. The slab was relaxed in r²SCAN, to forces of 0.01 eV/Å, and starts at rest, with no thermal or zero-point motion. The Xe arrives as a neutral atom with 25 eV far from the surface, and stands for an ion that has been neutralised on its way in. Atoms over 7.1 Å to the side of the first contact have a weak friction, which takes up what would have spread sideways, unless the projectile has touched them or they're off their sites. Spin-polarised states are tried as atoms come loose. They're also tried every 70 steps while a bond is broken. If a trial's state is lower, and the atom or group that gains the moment is loose, that gets the difference back as motion, having been pulled back by too high a state. Otherwise the difference is lost. Whatever comes clear of the slab is taken out of the cell, and its energy is corrected for the rest of its way by calculating it and the slab apart. The run ends 60 fs after the last atom had 1 eV or was on its way out, or at a limit of time or steps. It goes on for up to 510 fs after the hardest collision while a halogen, or a projectile heavier than He, is driven in and most of the energy is potential, since it may then rebound. If a bond has changed, or the slab has gained or lost an atom, it's then relaxed with its back held, which is a sudden quench.", "surface": "The sheet has the bulk crystal's lattice, and hangs free. For this impact it was repeated sideways, to 2.25 times the area. The cell is Mo₃₆S₇₂, over 314 Å², and 3.1 Å thick.", "known_errors": "This is one trajectory, and no yield or mean. The first collision changes smoothly with the aim and the energy, but what leaves and what damage stays can change wholly with a shift of a few tenths of an Å, as a real surface's vibrations would bring. The surface is undamaged, where one under a plasma is soon disordered. The electrons stay in their ground state, so an ion's neutralisation energy and any heating of the electrons are left out. Along the part of its path that lies no more than 1 Å outside the slab, Lindhard and Scharff's formula puts the projectile's loss to them at 0.5 eV (2% of its energy), which is only a rough guide for so slow an atom. The usual cells' sizes and frictions were tested with the learned potential NEP89 and a ZBL repulsion, on 780 impacts of Ar at 25 to 75 eV on 13 surfaces, against cells of about 800 to 1,500 atoms, which for the amorphous ones were wider but no deeper. The projectile's fate was the same in 97%, and the energy that it kept differed by a mean 0.4% of the impact's. Where either cell lost an atom off its top, both lost as many in about 70%. The counts of broken bonds differed by 28% of their mean. The sheet has no substrate, which would stiffen it, and could catch or send back what passes through. This sort of impact hasn't been checked against measurements.", "depths": "Depths count down from the host's top, which is the highest atom of its own elements in the slab at rest, outside any loose molecule, and are negative above that. Bonds are judged by distance.", "first_atoms_near_the_line_of_flight_in_r²SCAN": [{"atom": "S", "depth_Å": 0.0, "off_the_line_by_Å": 1.44, "bonded_to": "3 Mo", "its_shortest_bond_Å": 2.4, "Bader_charge_e": -0.65}, {"atom": "S", "depth_Å": 0.0, "off_the_line_by_Å": 1.89, "bonded_to": "3 Mo", "its_shortest_bond_Å": 2.4, "Bader_charge_e": -0.65}, {"atom": "Mo", "depth_Å": 1.56, "off_the_line_by_Å": 1.42, "bonded_to": "6 S", "its_shortest_bond_Å": 2.4, "Bader_charge_e": 1.29}, {"atom": "Mo", "depth_Å": 1.56, "off_the_line_by_Å": 1.91, "bonded_to": "6 S", "its_shortest_bond_Å": 2.4, "Bader_charge_e": 1.29}], "outcome_in_r²SCAN": "The Xe is reflected, and keeps 7.40 eV (29.6% of its energy). Nothing else leaves within 325 fs. No bond is left broken or new.", "the_trajectory_in_r²SCAN": {"fs": 325, "steps": 89, "the_projectile's_greatest_depth_Å": -0.1, "its_closest_approaches_Å": {"Mo": 2.56, "S": 2.23}, "what_came_clear": [{"what": "Xe", "through": "the top", "clear_after_fs": 266, "kinetic_energy_far_away_eV": 7.4, "degrees_from_the_normal": 9, "turned_by_degrees": 171, "cost_of_the_rest_of_its_way_when_taken_out_eV": 0.03}], "greatest_kinetic_energy_of_one_of_the_slab's_atoms_eV": {"S": {"in_the_trajectory": 1.53, "from_a_head-on_collision_of_two_free_atoms": 15.77}, "Mo": {"in_the_trajectory": 2.81, "from_a_head-on_collision_of_two_free_atoms": 24.4}}, "where_the_energy_is_at_the_end_eV": {"the_motion_of_all_that_left": 7.4, "the_motion_of_all_that_stayed": 7.62, "potential_energy": 8.33, "taken_up_by_friction": 1.54, "lost_by_the_total's_error": 0.13}, "some_steps": {"columns": ["fs", "the projectile's depth, Å", "its kinetic energy, eV", "its nearest atom, Å", "the slab's kinetic energy, eV", "the potential energy, eV"], "rows": [[1.3, -3.82, 25.03, "S 4.08", 0.0, -0.03], [11.6, -3.2, 24.95, "S 3.51", 0.0, 0.05], [22.3, -2.55, 24.29, "S 2.94", 0.01, 0.7], [33.4, -1.9, 21.55, "S 2.46", 0.23, 3.22], [45.7, -1.26, 14.62, "S 2.23", 1.63, 8.76], [48.5, -1.14, 12.8, "S 2.23", 2.08, 10.13], [65.5, -0.56, 4.74, "S 2.30", 4.38, 15.89], [108.0, -0.1, 0.09, "S 2.59", 5.02, 19.9], [184.4, -0.98, 4.16, "S 2.71", 8.29, 12.27], [205.6, -1.56, 6.18, "S 3.02", 9.39, 9.06], [226.4, -2.2, 7.14, "S 3.32", 11.29, 6.0], [265.9, -3.48, 7.42, "S 4.55", 7.5, 9.09], [308.3, null, null, null, 5.94, 10.21]]}}, "the_hardest_collision": {"about": "The step with the greatest force on the projectile, before anything had left. Its potential energy counts from the slab at rest and the projectile far away, and is a single point in each method on r²SCAN's structures.", "fs": 48.5, "depth_Å": -1.14, "nearest_atom": "S", "distance_Å": 2.23, "r²SCAN_force_eV_per_Å": 15.2, "the_projectile's_kinetic_energy_eV": 12.8, "potential_energy_eV": {"r²SCAN": 10.13, "r²SCAN+rVV10": 9.84, "PBEsol": 8.91, "RPBE": 10.48}, "the_methods'_spread": "1.57 eV, which is 6% of the impact's energy"}, "starting_structure": {"about": "36 atoms at and beneath the first contact, relaxed in r²SCAN. All places are in Cartesian Å, with x and y from the aim, and z from the host's top. The line of flight crosses x = y = 0 at z = 2.00.", "cell": [[-19.039, 0.0, 0.0], [-9.52, -16.488, 0.0], [0.0, 0.0, 17.1]], "r²SCAN_gap_on_these_k-points_eV": 1.78, "atoms": ["S 0.26 -1.41 0.00", "S -1.33 1.34 0.00", "S 1.84 1.34 0.00", "S -2.92 -1.41 0.00", "S 3.43 -1.41 0.00", "S 0.26 4.08 0.00", "S -1.33 -4.16 0.00", "S 1.84 -4.16 0.00", "S -4.50 1.34 0.00", "S -2.92 4.08 0.00", "S 5.02 1.34 0.00", "S 3.43 4.08 0.00", "S -4.50 -4.16 0.00", "Mo -1.33 -0.50 -1.56", "Mo 1.84 -0.50 -1.56", "Mo 0.26 2.25 -1.56", "Mo 0.26 -3.25 -1.56", "Mo -2.92 2.25 -1.56", "Mo 3.43 2.25 -1.56", "Mo -2.92 -3.25 -1.56", "Mo -4.50 -0.50 -1.56", "Mo 3.43 -3.25 -1.56", "Mo 5.02 -0.50 -1.56", "Mo -1.33 5.00 -1.56", "Mo 1.84 5.00 -1.56", "S 0.26 -1.41 -3.11", "S -1.33 1.33 -3.11", "S 1.84 1.33 -3.11", "S -2.92 -1.41 -3.11", "S 3.43 -1.41 -3.11", "S 0.26 4.08 -3.11", "S -1.33 -4.16 -3.11", "S 1.84 -4.16 -3.11", "S -4.50 1.33 -3.11", "S -2.92 4.08 -3.11", "S 5.02 1.33 -3.11"]}, "run_times": ["r²SCAN relaxation in VASP (108 atoms): 1,553 s on 32 vCPUs (AMD EPYC).", "single points of a free atom or molecule in VASP, in several spin states (r²SCAN) (1 atoms): 139 s on 16 vCPUs (AMD EPYC).", "a leg of a r²SCAN trajectory in VASP, 2 runs (109 atoms): 2,898 to 7,369 s each on 32 vCPUs (AMD EPYC, Intel Xeon).", "single points in VASP (r²SCAN, r²SCAN+rVV10, PBEsol, RPBE), 2 runs (108 to 109 atoms): 663 to 1,070 s each on 32 vCPUs (AMD EPYC, Intel Xeon).", "single points of a free atom or molecule in VASP, in several spin states (r²SCAN, r²SCAN+rVV10, PBEsol, RPBE) (1 atoms): 111 s on 16 vCPUs (AMD EPYC).", "r²SCAN single point in VASP, with Bader's charges by critic2 (108 atoms): 309 s on 32 vCPUs (AMD EPYC)."]}